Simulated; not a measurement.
{"material": "C2/m TiO(20-1) on I-42d CuAlTe₂(110)", "family": "metals on semiconductors and insulators", "design": {"substrate": "CuAlTe2", "film": "TiO", "fit": 1}, "method": "One abrupt interface between two stoichiometric slabs in vacuum, at 0 K, with the film strained to the substrate. Indices are on the axes of each space group's standard setting. Each crystal was relaxed beforehand in r²SCAN+rVV10 in VASP. The learned potential PET-MAD ranked its faces and endings, and with D3 chose the arrangement, and but for magnetic metals and some other magnets set the film's thinning and inner displacements and each slab's far face, which DFT holds as they are. r²SCAN+rVV10 in our DFT code (PAW, 480 eV, dipole correction) relaxed up to 6 Å on each side of the interface, and the same atoms of each slab alone, for up to three pairs of endings. The values are those of the pair with the highest work of separation less the cost of its two cuts, which is the potential's less what the bare slabs gain in DFT. Band edges are those of the unstrained bulk crystals in HSE06, plus any spin–orbit shift from r²SCAN in VASP, lined up by the atoms' potentials in each slab's middle, and followed to the interface along any field there.", "check_against_measurements": {"summary": "The barriers were compared with published measurements on 249 pairs, whatever face was measured and with a pair's two barriers related by its measured gap, and were 0.45 eV off for electrons and 0.53 for holes (root mean square), with the largest misses on wide gaps. Their differences between two substrates under one metal beat predicting none, though for electrons only narrowly without the gaps of over 5 eV, but those between two metals on one substrate didn't: they were 0.44 eV off against 0.38, though 70% of those measured at 0.2 eV or more had the right sign. The works were compared with those of 62 pairs, mostly from liquid drops on ceramics or glass and then raised by 28% (the median by which the solid metals' calculated surface energies exceed their liquids' measured surface tensions), and were 0.76 J/m² too high on average, most of all on nitrides, SiC and diamond, and their differences were worse than predicting none (1.04 against 0.54 J/m²). The dipole is unchecked. Where two metals' barriers were calculated to differ by 0.65 eV or more, the measured difference was typically a third of that, so a ranking of metals is the calculation's, and may not hold in real contacts. The 25 electron barriers that were calculated at 0.6 eV or less, with 1.5 eV or more for holes, were 0.5 eV too low on average. About a fifth of the library was added after this comparison: most of its magnets, ordered alloys and semimetals, every crystal of over 24 atoms, and those with Pr, Nd or a noble gas. Eleven electron barriers with those metals, seven of them Cr's, were then 0.77 eV off, or 0.43 without Cr on BN, which was 2.2 eV too low. Three more were stopped unfinished.", "properties": {"electron barrier": {"bar": "missed, with an error in a change of substrate of 0.63 eV, against a bar of 0.40 and 1.31 for predicting no change", "least_change_taken_as_resolved": "0.65 eV"}, "hole barrier": {"bar": "missed, with an error in a change of substrate of 0.80 eV, against a bar of 0.40 and 1.71 for predicting no change", "least_change_taken_as_resolved": "0.8 eV"}}, "failed": {"a barrier's change between two metals on one substrate": "an error of 0.44 eV, against a bar of 0.40 and 0.38 for predicting no change", "work of separation": "an error in a change of 1.04 J/m², against a bar of 0.45 and 0.54 for predicting no change"}}, "known_limit": "Against measurements of liquid metals on crystals with a gap, this method's works of separation did worse than predicting no change. They are those of ideal, clean faces, and can be many times the measured ones, above all on diamond, SiC and nitrides. Our DFT code often warns that a k-mesh, which is shifted off Γ, lacks the crystal's symmetry. For 107 bulk crystals with that warning, the HSE06 gaps were within 0.1 eV of VASP's. Its effect on the slabs is untested.", "warnings": ["Nothing tests how far the two crystals would react in time, or whether this interface could be grown. Other faces, endings or oxygen contents can give very different values."], "caution": "Some of these results are doubtful; see the notes after them.", "substrate": {"formula": "CuAlTe2", "space_group": "I-42d", "lattice_lengths_A": [6.017, 6.017, 11.96], "face": "(110)", "cells_in_the_ending": 1, "outer_planes_before_relaxing": "CuAlTe₂, CuAlTe₂ at 2.2 Å", "on_the_relaxed_bare_face": "each element's outermost atom lies at a depth of 0.0 Å for Te, 1.0 Å for Cu and 1.1 Å for Al", "hse06_gap_eV": 2.11, "r2scan_rvv10_gap_without_spin_orbit_coupling_eV": 1.69, "spin_orbit_coupling_included": true, "bare_ionisation_energy_eV": 5.32, "bare_electron_affinity_eV": 3.21}, "film": {"formula": "TiO", "space_group": "C2/m", "lattice_lengths_A": [9.291, 4.128, 5.825], "face": "(20-1)", "cells_in_the_ending": 1, "outer_planes_before_relaxing": "Ti₃O₂, TiO₃ at 2.1 Å, Ti at 2.3 Å", "on_the_relaxed_bare_face": "each element's outermost atom lies at a depth of 0.0 Å for O and 0.4 Å for Ti", "note": "The lattice lengths are the unstrained crystal's, and the bare levels the strained film's.", "bare_work_function_eV": 2.93}, "fit": "4 cells of TiO(20-1) on 2 of CuAlTe₂(110), with [010] along [1-10], in 101.8 Å² and 192 atoms; the film is strained by +3.1% and −4.7% in the plane and +0.9% along its normal", "values": {"electron_barrier_eV": 1.38, "hole_barrier_eV": 0.73, "work_of_separation_J_per_m2": 1.19, "shortest_distance_across_A": 2.59, "interface_dipole_eV": -1.66}, "standard_errors": {}, "definitions": {"electron_barrier_eV": "The substrate's conduction edge less the Fermi level.", "hole_barrier_eV": "The Fermi level less the substrate's valence edge.", "work_of_separation_J_per_m2": "The energy to part the interface into two relaxed slabs, with the film still strained.", "shortest_distance_across_A": "The shortest distance between an atom of the substrate and one of the film.", "interface_dipole_eV": "How far joining raises the film's levels against the substrate's, from where a common vacuum level puts them."}, "search": ["the learned potential PET-MAD, with D3's dispersion, relaxed 64 placings of 2 pairs of endings, and has a work of separation of 1.21 J/m² for this one", "CuAlTe₂ ends, before relaxing and in one cell of its face, in CuAlTe₂, CuAlTe₂ at 2.2 Å", "TiO ends, before relaxing and in one cell of its face, in Ti₃O₂, TiO₃ at 2.1 Å, Ti at 2.3 Å"], "other_endings": ["in the same DFT with TiO ending in TiO₃, Ti at 0.3 Å, Ti₃O₂ at 2.2 Å, which ranks 0.42 J/m² behind: electron barrier 1.34 eV, hole barrier 0.77 eV, dipole −2.09 eV and work of separation 0.73 J/m², with a bare work function of 2.46 eV for TiO and Ti–Al nearest across (its joined cell's furthest atom, of Cu, moved 0.69 Å)"], "bonding": "shortest distance across 2.59 Å (Ti–Cu, the film's atom first); contacts within 1.17 times their covalent radii and 0.7 Å of both atoms' shortest: Ti–Cu 7.9 per nm² at 2.59–3.09 Å, Ti–Al 3.9 per nm² at 2.78–3.14 Å, Ti–Te 6.9 per nm² at 2.84–3.18 Å", "structure": {"cell_A": [[4.933, 6.934, 0.0], [-9.745, 6.934, 0.0], [0.0, 0.0, 44.8]], "symbols": "Te Cu Al Te Te Cu Al Te Te Cu Al Te Te Cu Al Te Te Cu Al Te Te Cu Al Te Te Cu Al Te Te Cu Al Te Te Cu Al Te Te Cu Al Te Te Cu Al Te Te Cu Al Te Te Cu Al Te Te Cu Al Te Te Cu Al Te Te Cu Al Te Te Cu Al Te Te Cu Al Te Ti O O O Ti O Ti Ti Ti O Ti O O O Ti O Ti Ti Ti O Ti O O O Ti O Ti Ti Ti O Ti O O O Ti O Ti Ti Ti O Ti O O O Ti O Ti Ti Ti O Ti O O O Ti O Ti Ti Ti O Ti O O O Ti O Ti Ti Ti O Ti O O O Ti O Ti Ti Ti O Ti O O O Ti O Ti Ti Ti O Ti O O O Ti O Ti Ti Ti O Ti O O O Ti O Ti Ti Ti O Ti O O O Ti O Ti Ti Ti O", "substrate_atoms": 72, "positions_from_the_learned_potential_A": [[2.34, 6.09, 7.6], [-2.81, 7.24, 8.3], [1.87, 3.65, 8.39], [-0.09, 2.57, 7.26], [-1.19, 6.0, 9.78], [-0.84, 3.4, 9.56], [1.24, 7.01, 9.77], [-5.91, 9.62, 9.79], [0.06, 2.6, 11.85], [-7.25, 10.41, 11.84], [-2.42, 6.9, 11.9], [2.44, 6.05, 11.93], [-6.08, 9.5, 13.98], [1.26, 6.93, 14.01], [-1.2, 3.47, 14.01], [-1.17, 6.1, 14.05], [2.5, 6.1, 16.1], [-2.41, 6.93, 16.14], [-7.28, 10.4, 16.14], [-0.01, 2.57, 16.18], [-1.21, 6.04, 18.23], [-1.2, 3.47, 18.27], [1.26, 6.93, 18.27], [-6.04, 9.56, 18.31], [0.04, 2.62, 20.33], [-7.29, 10.38, 20.39], [-2.41, 6.93, 20.41], [2.5, 6.01, 20.38], [-6.09, 9.37, 22.4], [1.25, 7.11, 22.29], [-1.14, 3.59, 22.47], [-1.14, 6.22, 22.61], [2.2, 6.16, 24.44], [-5.24, 12.26, 25.34], [-7.1, 10.41, 24.61], [0.2, 2.4, 24.35], [-5.0, 6.09, 7.6], [-0.4, 0.31, 8.3], [-0.53, 10.58, 8.39], [-2.5, 9.5, 7.26], [-3.59, 12.93, 9.78], [-3.25, 10.33, 9.56], [-6.09, 7.01, 9.77], [-3.5, 2.68, 9.79], [-2.35, 9.53, 11.85], [-4.85, 3.47, 11.84], [-4.82, 13.83, 11.9], [-4.9, 6.05, 11.93], [1.26, 9.5, 13.98], [-6.08, 6.93, 14.01], [-3.61, 10.4, 14.01], [-8.51, 6.1, 14.05], [-4.84, 6.1, 16.1], [-9.75, 6.93, 16.14], [0.06, 10.4, 16.14], [-2.41, 9.5, 16.18], [-3.62, 12.97, 18.23], [-3.61, 10.4, 18.27], [-6.08, 6.93, 18.27], [-3.63, 2.63, 18.31], [-2.32, 9.54, 20.29], [-4.85, 3.49, 20.38], [-9.7, 6.91, 20.48], [-4.9, 6.04, 20.43], [-3.6, 2.7, 22.46], [-6.2, 6.79, 22.53], [-3.69, 10.34, 22.35], [-3.72, 12.92, 22.77], [-4.68, 6.12, 24.52], [-1.99, 7.07, 25.07], [-4.52, 3.49, 24.82], [-2.35, 9.67, 24.5], [-4.04, 3.78, 37.42], [-6.04, 7.84, 37.54], [-5.56, 4.89, 37.48], [-2.67, 5.44, 37.54], [-7.11, 6.0, 37.43], [-3.96, 3.76, 35.46], [-5.66, 4.96, 35.42], [-5.93, 7.76, 35.44], [-2.65, 5.43, 35.45], [-4.3, 6.61, 35.38], [-7.24, 6.09, 33.44], [-5.56, 4.89, 33.35], [-2.71, 5.47, 33.35], [-5.96, 7.79, 33.34], [-4.28, 6.59, 33.28], [-7.21, 6.07, 31.34], [-2.75, 5.51, 31.29], [-5.56, 4.89, 31.29], [-5.91, 7.76, 31.29], [-3.91, 3.73, 31.25], [-4.35, 6.68, 29.36], [-2.67, 5.47, 29.22], [-5.95, 7.77, 29.21], [-5.55, 4.92, 29.21], [-7.54, 8.87, 29.1], [-4.28, 6.69, 27.35], [-6.02, 7.83, 27.16], [-6.25, 10.6, 27.24], [-5.51, 4.96, 27.14], [-7.19, 6.05, 27.0], [-5.22, 12.45, 37.42], [-2.41, 2.64, 37.54], [3.01, 6.62, 37.48], [-8.77, 7.17, 37.54], [1.46, 7.73, 37.43], [-5.14, 12.42, 35.46], [2.92, 6.7, 35.42], [-2.29, 2.56, 35.44], [-8.75, 7.16, 35.45], [-0.66, 1.41, 35.38], [1.34, 7.82, 33.44], [3.02, 6.62, 33.35], [-8.82, 7.2, 33.35], [-2.32, 2.59, 33.34], [-0.64, 1.39, 33.28], [1.37, 7.79, 31.33], [-8.88, 7.24, 31.28], [3.0, 6.61, 31.28], [-2.25, 2.54, 31.28], [-5.1, 12.38, 31.24], [-0.75, 1.42, 29.24], [-8.81, 7.17, 29.21], [-2.3, 2.58, 29.2], [2.98, 6.61, 29.21], [-3.85, 3.73, 29.14], [-0.74, 1.35, 27.14], [-2.4, 2.63, 27.15], [-2.64, 5.48, 27.16], [2.92, 6.6, 27.14], [1.36, 7.79, 27.13], [-1.58, 7.25, 37.42], [-3.58, 11.31, 37.54], [-3.1, 8.35, 37.48], [-0.2, 8.91, 37.54], [-4.65, 9.47, 37.43], [-1.5, 7.22, 35.46], [-3.19, 8.43, 35.42], [-3.47, 11.23, 35.44], [-0.18, 8.89, 35.45], [-1.83, 10.08, 35.38], [-4.77, 9.56, 33.44], [-3.09, 8.36, 33.35], [-0.25, 8.93, 33.35], [-3.49, 11.26, 33.34], [-1.82, 10.06, 33.28], [-4.74, 9.53, 31.34], [-0.28, 8.98, 31.3], [-3.09, 8.36, 31.29], [-3.44, 11.22, 31.28], [-1.44, 7.19, 31.24], [-1.89, 10.15, 29.34], [-0.21, 8.95, 29.24], [-3.48, 11.24, 29.2], [-3.07, 8.38, 29.22], [-5.05, 12.35, 29.13], [-1.8, 10.13, 27.31], [-3.51, 11.22, 27.09], [-8.83, 7.08, 27.2], [-3.01, 8.36, 27.14], [-4.68, 9.46, 27.1], [-7.68, 8.98, 37.42], [0.06, 6.11, 37.54], [0.54, 3.15, 37.48], [-6.31, 10.64, 37.54], [-1.01, 4.27, 37.43], [-7.6, 8.96, 35.46], [0.45, 3.23, 35.42], [0.17, 6.03, 35.44], [-6.28, 10.63, 35.45], [1.8, 4.88, 35.38], [-1.13, 4.36, 33.44], [0.55, 3.15, 33.35], [-6.35, 10.67, 33.35], [0.14, 6.06, 33.34], [1.82, 4.86, 33.28], [-1.09, 4.32, 31.33], [-6.41, 10.7, 31.29], [0.54, 3.15, 31.27], [0.21, 6.0, 31.28], [-7.57, 8.92, 31.23], [1.71, 4.9, 29.27], [-6.35, 10.64, 29.25], [0.16, 6.03, 29.18], [0.52, 3.14, 29.18], [-1.4, 7.16, 29.13], [1.76, 4.83, 27.21], [0.08, 6.1, 27.06], [-0.18, 8.94, 27.23], [0.53, 3.11, 27.09], [-1.09, 4.31, 27.02]], "relaxed_positions_A": [[2.34, 6.09, 7.6], [-2.81, 7.24, 8.3], [1.87, 3.65, 8.39], [-0.09, 2.57, 7.26], [-1.19, 6.0, 9.78], [-0.84, 3.4, 9.56], [1.24, 7.01, 9.77], [-5.91, 9.62, 9.79], [0.06, 2.6, 11.85], [-7.25, 10.41, 11.84], [-2.42, 6.9, 11.9], [2.44, 6.05, 11.93], [-6.08, 9.5, 13.98], [1.26, 6.93, 14.01], [-1.2, 3.47, 14.01], [-1.17, 6.1, 14.05], [2.5, 6.1, 16.1], [-2.41, 6.93, 16.14], [-7.28, 10.4, 16.14], [-0.01, 2.57, 16.18], [-1.21, 6.04, 18.23], [-1.2, 3.47, 18.27], [1.26, 6.93, 18.27], [-6.04, 9.56, 18.31], [0.02, 2.64, 20.34], [-7.31, 10.4, 20.37], [-2.42, 6.92, 20.42], [2.47, 6.03, 20.41], [-6.14, 9.38, 22.39], [1.21, 7.09, 22.33], [-1.17, 3.57, 22.51], [-1.18, 6.22, 22.66], [2.08, 6.09, 24.51], [-5.22, 12.23, 25.33], [-7.14, 10.37, 24.63], [0.15, 2.33, 24.39], [-5.0, 6.09, 7.6], [-0.4, 0.31, 8.3], [-0.53, 10.58, 8.39], [-2.5, 9.5, 7.26], [-3.59, 12.93, 9.78], [-3.25, 10.33, 9.56], [-6.09, 7.01, 9.77], [-3.5, 2.68, 9.79], [-2.35, 9.53, 11.85], [-4.85, 3.47, 11.84], [-4.82, 13.83, 11.9], [-4.9, 6.05, 11.93], [1.26, 9.5, 13.98], [-6.08, 6.93, 14.01], [-3.61, 10.4, 14.01], [-8.51, 6.1, 14.05], [-4.84, 6.1, 16.1], [-9.75, 6.93, 16.14], [0.06, 10.4, 16.14], [-2.41, 9.5, 16.18], [-3.62, 12.97, 18.23], [-3.61, 10.4, 18.27], [-6.08, 6.93, 18.27], [-3.63, 2.63, 18.31], [-2.33, 9.54, 20.29], [-4.87, 3.49, 20.38], [-9.72, 6.93, 20.46], [-4.92, 6.04, 20.44], [-3.65, 2.69, 22.49], [-6.24, 6.8, 22.52], [-3.71, 10.34, 22.35], [-3.75, 12.92, 22.73], [-4.76, 6.26, 24.56], [-1.69, 7.18, 25.22], [-4.58, 3.6, 24.79], [-2.38, 9.73, 24.53], [-4.05, 3.79, 37.44], [-6.06, 7.85, 37.56], [-5.57, 4.89, 37.5], [-2.68, 5.45, 37.56], [-7.13, 6.0, 37.45], [-3.97, 3.76, 35.47], [-5.67, 4.97, 35.44], [-5.94, 7.77, 35.45], [-2.66, 5.43, 35.47], [-4.31, 6.62, 35.4], [-7.25, 6.1, 33.46], [-5.57, 4.89, 33.36], [-2.72, 5.47, 33.36], [-5.97, 7.8, 33.35], [-4.29, 6.6, 33.29], [-7.2, 6.06, 31.37], [-2.74, 5.5, 31.34], [-5.54, 4.89, 31.3], [-5.89, 7.73, 31.3], [-3.89, 3.71, 31.24], [-4.33, 6.65, 29.44], [-2.65, 5.46, 29.26], [-5.91, 7.72, 29.22], [-5.48, 4.85, 29.21], [-7.47, 8.81, 29.07], [-4.21, 6.6, 27.42], [-5.92, 7.71, 27.15], [-6.2, 10.56, 27.26], [-5.42, 4.85, 27.13], [-7.16, 5.97, 27.0], [-5.23, 12.45, 37.44], [-2.42, 2.65, 37.56], [3.0, 6.63, 37.5], [-8.78, 7.18, 37.56], [1.45, 7.74, 37.45], [-5.15, 12.43, 35.47], [2.91, 6.7, 35.44], [-2.3, 2.57, 35.45], [-8.76, 7.17, 35.47], [-0.67, 1.41, 35.4], [1.32, 7.83, 33.46], [3.01, 6.63, 33.36], [-8.83, 7.21, 33.36], [-2.33, 2.6, 33.35], [-0.65, 1.4, 33.29], [1.38, 7.79, 31.37], [-8.88, 7.24, 31.32], [3.02, 6.61, 31.29], [-2.23, 2.52, 31.3], [-5.09, 12.37, 31.23], [-0.72, 1.42, 29.33], [-8.79, 7.15, 29.24], [-2.25, 2.57, 29.22], [3.06, 6.57, 29.23], [-3.8, 3.68, 29.12], [-0.66, 1.35, 27.25], [-2.31, 2.63, 27.18], [-2.53, 5.47, 27.25], [3.08, 6.54, 27.16], [1.46, 7.81, 27.12], [-1.59, 7.25, 37.44], [-3.59, 11.31, 37.56], [-3.11, 8.36, 37.5], [-0.21, 8.91, 37.56], [-4.66, 9.47, 37.45], [-1.51, 7.23, 35.47], [-3.2, 8.43, 35.44], [-3.48, 11.23, 35.45], [-0.19, 8.9, 35.47], [-1.84, 10.08, 35.4], [-4.78, 9.56, 33.46], [-3.1, 8.36, 33.36], [-0.26, 8.94, 33.36], [-3.5, 11.27, 33.35], [-1.83, 10.07, 33.29], [-4.73, 9.52, 31.37], [-0.28, 8.98, 31.34], [-3.07, 8.36, 31.31], [-3.41, 11.2, 31.29], [-1.42, 7.19, 31.25], [-1.87, 10.13, 29.41], [-0.2, 8.94, 29.27], [-3.44, 11.2, 29.19], [-3.01, 8.32, 29.24], [-4.99, 12.3, 29.11], [-1.76, 10.06, 27.36], [-3.47, 11.16, 27.05], [-8.76, 7.04, 27.24], [-2.96, 8.29, 27.19], [-4.66, 9.39, 27.08], [-7.69, 8.99, 37.44], [0.05, 6.11, 37.56], [0.53, 3.16, 37.5], [-6.32, 10.65, 37.56], [-1.02, 4.27, 37.45], [-7.61, 8.96, 35.47], [0.44, 3.23, 35.44], [0.16, 6.03, 35.45], [-6.3, 10.63, 35.47], [1.79, 4.88, 35.4], [-1.14, 4.36, 33.46], [0.54, 3.16, 33.36], [-6.36, 10.67, 33.36], [0.13, 6.07, 33.35], [1.81, 4.87, 33.29], [-1.08, 4.32, 31.36], [-6.4, 10.7, 31.33], [0.55, 3.13, 31.29], [0.23, 5.99, 31.29], [-7.55, 8.9, 31.21], [1.74, 4.88, 29.34], [-6.33, 10.63, 29.27], [0.22, 6.02, 29.19], [0.6, 3.1, 29.19], [-1.33, 7.11, 29.14], [1.85, 4.81, 27.29], [0.22, 6.05, 27.06], [-0.12, 8.89, 27.27], [0.69, 3.04, 27.09], [-0.99, 4.29, 27.01]], "largest_force_eV_per_A": 0.053}, "notes_on_the_results": {"warnings": ["The joined cell has rearranged, moving an atom of Cu in CuAlTe₂ by 1.8 Å, and another search could end elsewhere."]}, "run_times": ["structure search with the learned potential PET-MAD and D3 (192 atoms): 390 s on 16 vCPUs (AMD EPYC).", "r²SCAN+rVV10 potentials and edges of a bulk crystal in our DFT code (8 atoms): 8 s on 16 vCPUs (AMD EPYC).", "HSE06 band edges of a bulk crystal in our DFT code (8 atoms): 17 s on 16 vCPUs (AMD EPYC).", "r²SCAN+rVV10 relaxation of a slab in our DFT code, 5 runs (72 to 192 atoms): 64 to 745 s each on 16 vCPUs (AMD EPYC, Intel Xeon).", "r²SCAN+rVV10 single point of a slab in our DFT code, 2 runs (192 atoms): 337 to 482 s each on 60 vCPUs (Intel Xeon).", "r²SCAN+rVV10 single point of a slab in our DFT code, 3 runs (72 to 120 atoms): 98 to 194 s each on 16 vCPUs (AMD EPYC, Intel Xeon)."]}